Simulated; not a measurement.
{"series": "Selective deposition: Mo(CO)₆ [hexacarbonylmolybdenum] on a layer of each inhibitor on amorphous Al₂O₃ with 7.2 OH per nm²", "what_changes": "the inhibitor", "about": "These values are gathered from the members' own records, and the series may have further members that aren't given here. A pair of members is compared in the methods that have both. The methods disagree on it if two put it in opposite orders, each by more than any stated margin, and it's otherwise too close to tell if one is within that margin. Signs are counted likewise. A percentage is null where the mean size is within the margin. Agreement between methods doesn't show that they're right.", "quantities": [{"quantity": "the whole precursor's adsorption energy on the full layer, in eV", "methods_and_checks": ["Plane-wave PAW DFT on slabs in the DFT code. Learned potentials proposed the structures, r²SCAN+rVV10 converged them, and any other method is a single point on those. Energies have no zero-point terms. Each member has the fastest of its searched reactions, by transition-state theory at 250 °C and 10 Pa, so the sort can change along the series. A product can fall back until its by-product leaves, or until a further step uses it up, which is assumed to take a second. An H atom that splits off an arriving molecule on a metal is assumed not to return. The layer is one packing in a small periodic cell, on an ideal slab, and a missing molecule repeats in every cell. A real layer has a range of gaps, and boundaries and dirt, and can spread aside to make room. A co-reactant can also change it, as by hydrolysing a silane's remaining ligands. So these numbers don't say whether a real film grows. No barrier in a layer has been checked against a measurement. Forty cases on layers were searched again, from another seed and with twice the effort. In r²SCAN+rVV10, 76 bound states moved by 0.06 eV on average (5% of the binding), and three were lower by 0.2 to 0.9 eV. 126 reactions' tops moved by 0.15 eV (13% of their mean distance from the gas's level): 12 were lower by 0.2 to 1.3 eV, and 14 higher by 0.2 to 1.0. So the fastest rate at 250 °C moved over a hundredfold on 17 of 75 faces. Both searches share their potentials and their rules for sites, and can miss the same path. These are calculated steps on ideal slabs, and no forecast of whether or where a film grows, even where the methods agree. A rule that we built on such steps called 22 of 50 published cases of selective deposition rightly (44%), where always saying “no selectivity” gets 25."], "members": [{"member": "AcOH [acetic acid]", "r²SCAN+rVV10": -0.57, "rev-vdW-DF2": -0.4, "optB88-vdW": -0.69, "HSE06-D3(BJ)": -0.55, "ωB97M-V": -0.63}, {"member": "BuNH₂ [butylamine]", "r²SCAN+rVV10": -0.55, "rev-vdW-DF2": -0.3, "optB88-vdW": -0.66, "HSE06-D3(BJ)": -0.49, "ωB97M-V": -0.63}, {"member": "BuPO₃H₂ [butylphosphonic acid]", "r²SCAN+rVV10": -0.47, "rev-vdW-DF2": -0.4, "optB88-vdW": -0.64, "HSE06-D3(BJ)": -0.49, "ωB97M-V": -0.52}, {"member": "CF₃COOH [trifluoroacetic acid]", "r²SCAN+rVV10": -0.63, "rev-vdW-DF2": -0.46, "optB88-vdW": -0.79, "HSE06-D3(BJ)": -0.54, "ωB97M-V": -0.65}, {"member": "EtI [iodoethane]", "r²SCAN+rVV10": -0.63, "rev-vdW-DF2": -0.49, "optB88-vdW": -0.8, "HSE06-D3(BJ)": -0.66, "ωB97M-V": -0.68}, {"member": "EtOH [ethanol]", "r²SCAN+rVV10": -0.59, "rev-vdW-DF2": -0.48, "optB88-vdW": -0.76, "HSE06-D3(BJ)": -0.6, "ωB97M-V": -0.66}, {"member": "EtSH [ethanethiol]", "r²SCAN+rVV10": -0.48, "rev-vdW-DF2": -0.37, "optB88-vdW": -0.6, "HSE06-D3(BJ)": -0.54, "ωB97M-V": -0.55}, {"member": "HCOOH [formic acid]", "r²SCAN+rVV10": -0.59, "rev-vdW-DF2": -0.42, "optB88-vdW": -0.75, "HSE06-D3(BJ)": -0.65, "ωB97M-V": -0.65}, {"member": "Hacac [acetylacetone (enol)]", "r²SCAN+rVV10": -0.49, "rev-vdW-DF2": -0.36, "optB88-vdW": -0.67, "HSE06-D3(BJ)": -0.5, "ωB97M-V": -0.53}, {"member": "HexSH [hexanethiol]", "r²SCAN+rVV10": -0.45, "rev-vdW-DF2": -0.37, "optB88-vdW": -0.63, "HSE06-D3(BJ)": -0.49, "ωB97M-V": -0.47}, {"member": "Hhfac [hexafluoroacetylacetone (enol)]", "r²SCAN+rVV10": -0.55, "rev-vdW-DF2": -0.41, "optB88-vdW": -0.69, "HSE06-D3(BJ)": -0.44}, {"member": "Hthd [2,2,6,6-tetramethyl-3,5-heptanedione (enol)]", "r²SCAN+rVV10": -0.4, "rev-vdW-DF2": -0.33, "optB88-vdW": -0.54, "HSE06-D3(BJ)": -0.43, "ωB97M-V": -0.47}, {"member": "IMe [1,3-dimethylimidazol-2-ylidene]", "r²SCAN+rVV10": -0.87, "rev-vdW-DF2": -0.68, "optB88-vdW": -1.0, "HSE06-D3(BJ)": -0.93, "ωB97M-V": -0.9}, {"member": "MeSH [methanethiol]", "r²SCAN+rVV10": -0.69, "rev-vdW-DF2": -0.54, "optB88-vdW": -0.82, "HSE06-D3(BJ)": -0.79, "ωB97M-V": -0.76}, {"member": "MeSO₃H [methanesulfonic acid]", "r²SCAN+rVV10": -0.52, "rev-vdW-DF2": -0.32, "optB88-vdW": -0.65, "HSE06-D3(BJ)": -0.55, "ωB97M-V": -0.61}, {"member": "OctSH [1-octanethiol]", "r²SCAN+rVV10": -0.45, "rev-vdW-DF2": -0.35, "optB88-vdW": -0.62, "HSE06-D3(BJ)": -0.44, "ωB97M-V": -0.52}, {"member": "PhSH [benzenethiol]", "r²SCAN+rVV10": -0.87, "rev-vdW-DF2": -0.75, "optB88-vdW": -1.08, "HSE06-D3(BJ)": -0.96, "ωB97M-V": -0.91}, {"member": "Si(nBu)(OH)₃ [butyltrihydroxysilane]", "r²SCAN+rVV10": -0.61, "rev-vdW-DF2": -0.54, "optB88-vdW": -0.83, "HSE06-D3(BJ)": -0.64, "ωB97M-V": -0.65}, {"member": "Si(nPr)Cl₃ [trichloro(propyl)silane]", "r²SCAN+rVV10": -0.72, "rev-vdW-DF2": -0.61, "optB88-vdW": -0.96, "HSE06-D3(BJ)": -0.78, "ωB97M-V": -0.8}, {"member": "SiMe₂(NMe₂)₂ [bis(dimethylamino)dimethylsilane]", "r²SCAN+rVV10": -0.54, "rev-vdW-DF2": -0.43, "optB88-vdW": -0.71, "HSE06-D3(BJ)": -0.59, "ωB97M-V": -0.58}, {"member": "SiMe₃(NMe₂) [(dimethylamino)trimethylsilane]", "r²SCAN+rVV10": -0.63, "rev-vdW-DF2": -0.53, "optB88-vdW": -0.83, "HSE06-D3(BJ)": -0.71, "ωB97M-V": -0.67}, {"member": "SiPh(OMe)₃ [trimethoxy(phenyl)silane]", "r²SCAN+rVV10": -0.61, "rev-vdW-DF2": -0.44, "optB88-vdW": -0.77, "HSE06-D3(BJ)": -0.62, "ωB97M-V": -0.72}, {"member": "benzotriazole", "r²SCAN+rVV10": -0.61, "rev-vdW-DF2": -0.48, "optB88-vdW": -0.76, "HSE06-D3(BJ)": -0.64, "ωB97M-V": -0.67}, {"member": "iPrOH [isopropanol]", "r²SCAN+rVV10": -0.5, "rev-vdW-DF2": -0.33, "optB88-vdW": -0.61, "HSE06-D3(BJ)": -0.48, "ωB97M-V": -0.58}, {"member": "nPrCOOH [butanoic acid]", "r²SCAN+rVV10": -0.5, "rev-vdW-DF2": -0.42, "optB88-vdW": -0.64, "HSE06-D3(BJ)": -0.51, "ωB97M-V": -0.54}, {"member": "pyridine", "r²SCAN+rVV10": -0.89, "rev-vdW-DF2": -0.7, "optB88-vdW": -1.03, "HSE06-D3(BJ)": -0.99, "ωB97M-V": -0.94}, {"member": "tBuCOOH [pivalic acid]", "r²SCAN+rVV10": -0.37, "rev-vdW-DF2": -0.3, "optB88-vdW": -0.5, "HSE06-D3(BJ)": -0.4, "ωB97M-V": -0.41}, {"member": "triazole [1,2,4-triazole]", "r²SCAN+rVV10": -0.79, "rev-vdW-DF2": -0.64, "optB88-vdW": -0.95, "HSE06-D3(BJ)": -0.85, "ωB97M-V": -0.87}]}, {"quantity": "the energy of the fastest reaction's top on the full layer, from the reactants, in eV", "methods_and_checks": ["Plane-wave PAW DFT on slabs in the DFT code. Learned potentials proposed the structures, r²SCAN+rVV10 converged them, and any other method is a single point on those. Energies have no zero-point terms. Each member has the fastest of its searched reactions, by transition-state theory at 250 °C and 10 Pa, so the sort can change along the series. A product can fall back until its by-product leaves, or until a further step uses it up, which is assumed to take a second. An H atom that splits off an arriving molecule on a metal is assumed not to return. The layer is one packing in a small periodic cell, on an ideal slab, and a missing molecule repeats in every cell. A real layer has a range of gaps, and boundaries and dirt, and can spread aside to make room. A co-reactant can also change it, as by hydrolysing a silane's remaining ligands. So these numbers don't say whether a real film grows. No barrier in a layer has been checked against a measurement. Forty cases on layers were searched again, from another seed and with twice the effort. In r²SCAN+rVV10, 76 bound states moved by 0.06 eV on average (5% of the binding), and three were lower by 0.2 to 0.9 eV. 126 reactions' tops moved by 0.15 eV (13% of their mean distance from the gas's level): 12 were lower by 0.2 to 1.3 eV, and 14 higher by 0.2 to 1.0. So the fastest rate at 250 °C moved over a hundredfold on 17 of 75 faces. Both searches share their potentials and their rules for sites, and can miss the same path. These are calculated steps on ideal slabs, and no forecast of whether or where a film grows, even where the methods agree. A rule that we built on such steps called 22 of 50 published cases of selective deposition rightly (44%), where always saying “no selectivity” gets 25."], "members": [{"member": "AcOH [acetic acid]", "note": "[C₂H₃O₂]* + Mo(CO)₆ → [C₂H₃O₂]Mo(CO)₅* + CO, where the inhibitor's group is in square brackets.", "r²SCAN+rVV10": 0.72, "rev-vdW-DF2": 0.92, "optB88-vdW": 0.58, "HSE06-D3(BJ)": 0.76, "ωB97M-V": 0.58}, {"member": "BuNH₂ [butylamine]", "note": "Mo(CO)₆ → Mo(CO)₅* + CO. Somewhere on its path other bonds changed too, or an inhibitor was pushed up.", "r²SCAN+rVV10": 0.79, "rev-vdW-DF2": 1.03, "optB88-vdW": 0.61, "HSE06-D3(BJ)": 0.84, "ωB97M-V": 0.72}, {"member": "BuPO₃H₂ [butylphosphonic acid]", "note": "[C₄H₁₀O₃P]* + Mo(CO)₆ → [C₄H₁₀O₃P]Mo(CO)₅* + CO, where the inhibitor's group is in square brackets. Its top is a constrained structure, and no saddle.", "r²SCAN+rVV10": 1.78, "rev-vdW-DF2": 2.04, "optB88-vdW": 1.64, "HSE06-D3(BJ)": 2.03, "ωB97M-V": 1.67}, {"member": "CF₃COOH [trifluoroacetic acid]", "note": "[C₂F₃O₂]* + Mo(CO)₆ → [C₂F₃O₂]Mo(CO)₅* + CO, where the inhibitor's group is in square brackets.", "r²SCAN+rVV10": 0.94, "rev-vdW-DF2": 1.19, "optB88-vdW": 0.74, "HSE06-D3(BJ)": 1.12, "ωB97M-V": 0.81}, {"member": "EtI [iodoethane]", "note": "Mo(CO)₆ → Mo(CO)₅* + CO. It rises to its products. Somewhere on its path other bonds changed too, or an inhibitor was pushed up."}, {"member": "EtOH [ethanol]", "note": "[C₂H₅O]* + Mo(CO)₆ → [C₂H₅O]Mo(CO)₅* + CO, where the inhibitor's group is in square brackets.", "r²SCAN+rVV10": 1.12, "rev-vdW-DF2": 1.38, "optB88-vdW": 0.95, "HSE06-D3(BJ)": 1.18, "ωB97M-V": 0.88}, {"member": "EtSH [ethanethiol]", "note": "[C₂H₅S]* + Mo(CO)₆ → [C₂H₅S]Mo(CO)₅* + CO, where the inhibitor's group is in square brackets.", "r²SCAN+rVV10": 0.73, "rev-vdW-DF2": 0.85, "optB88-vdW": 0.57, "HSE06-D3(BJ)": 0.69, "ωB97M-V": 0.66}, {"member": "HCOOH [formic acid]", "note": "[CHO₂]* + Mo(CO)₆ → [CHO₂]Mo(CO)₅* + CO, where the inhibitor's group is in square brackets.", "r²SCAN+rVV10": 0.74, "rev-vdW-DF2": 0.85, "optB88-vdW": 0.55, "HSE06-D3(BJ)": 0.73, "ωB97M-V": 0.72}, {"member": "Hacac [acetylacetone (enol)]", "note": "[C₅H₇O₂]* + Mo(CO)₆ → [C₅H₇O₂]Mo(CO)₅* + CO, where the inhibitor's group is in square brackets.", "r²SCAN+rVV10": 0.78, "rev-vdW-DF2": 0.86, "optB88-vdW": 0.51, "HSE06-D3(BJ)": 0.79, "ωB97M-V": 0.71}, {"member": "HexSH [hexanethiol]", "note": "[C₆H₁₃S]* + Mo(CO)₆ → [C₆H₁₃S]Mo(CO)₅* + CO, where the inhibitor's group is in square brackets. Its top is a constrained structure, and no saddle.", "r²SCAN+rVV10": 2.46, "rev-vdW-DF2": 2.69, "optB88-vdW": 2.32, "HSE06-D3(BJ)": 2.76, "ωB97M-V": 2.65}, {"member": "Hhfac [hexafluoroacetylacetone (enol)]", "note": "[C₅HF₆O₂]* + Mo(CO)₆ → [C₅HF₆O₂]Mo(CO)₅* + CO, where the inhibitor's group is in square brackets. Its top is a constrained structure, and no saddle.", "r²SCAN+rVV10": 1.39, "rev-vdW-DF2": 1.47, "optB88-vdW": 1.23, "HSE06-D3(BJ)": 1.52}, {"member": "Hthd [2,2,6,6-tetramethyl-3,5-heptanedione (enol)]", "note": "[C₁₁H₁₉O₂]* + Mo(CO)₆ → [C₁₁H₁₉O₂]Mo(CO)₅* + CO, where the inhibitor's group is in square brackets.", "r²SCAN+rVV10": 1.53, "rev-vdW-DF2": 1.59, "optB88-vdW": 1.34, "HSE06-D3(BJ)": 1.56, "ωB97M-V": 1.43}, {"member": "IMe [1,3-dimethylimidazol-2-ylidene]", "note": "Mo(CO)₆ → Mo(CO)₅* + CO.", "r²SCAN+rVV10": 0.24, "rev-vdW-DF2": 0.41, "optB88-vdW": 0.03, "HSE06-D3(BJ)": 0.22, "ωB97M-V": 0.22}, {"member": "MeSH [methanethiol]", "note": "[CH₃S]* + Mo(CO)₆ → [CH₃S]Mo(CO)₅* + CO, where the inhibitor's group is in square brackets. Somewhere on its path other bonds changed too, or an inhibitor was pushed up.", "r²SCAN+rVV10": 0.61, "rev-vdW-DF2": 0.75, "optB88-vdW": 0.42, "HSE06-D3(BJ)": 0.5, "ωB97M-V": 0.5}, {"member": "MeSO₃H [methanesulfonic acid]", "note": "[CH₃O₃S]* + Mo(CO)₆ → [CH₃O₃S]Mo(CO)₅* + CO, where the inhibitor's group is in square brackets.", "r²SCAN+rVV10": 0.93, "rev-vdW-DF2": 1.03, "optB88-vdW": 0.8, "HSE06-D3(BJ)": 0.89, "ωB97M-V": 0.84}, {"member": "OctSH [1-octanethiol]", "note": "[C₈H₁₇S]* + Mo(CO)₆ → [C₈H₁₇S]Mo(CO)₅* + CO, where the inhibitor's group is in square brackets.", "r²SCAN+rVV10": 1.99, "rev-vdW-DF2": 2.34, "optB88-vdW": 1.94, "HSE06-D3(BJ)": 2.15, "ωB97M-V": 1.97}, {"member": "PhSH [benzenethiol]", "note": "[C₆H₅S]* + Mo(CO)₆ → [C₆H₅S]Mo(CO)₅* + CO, where the inhibitor's group is in square brackets. Its top is a constrained structure, and no saddle.", "r²SCAN+rVV10": 0.45, "rev-vdW-DF2": 0.57, "optB88-vdW": 0.23, "HSE06-D3(BJ)": 0.38, "ωB97M-V": 0.52}, {"member": "Si(nBu)(OH)₃ [butyltrihydroxysilane]", "note": "[C₄H₁₁O₂Si]* + Mo(CO)₆ → [C₄H₁₁O₂Si]Mo(CO)₅* + CO, where the inhibitor's group is in square brackets.", "r²SCAN+rVV10": 0.82, "rev-vdW-DF2": 0.96, "optB88-vdW": 0.52, "HSE06-D3(BJ)": 0.86, "ωB97M-V": 0.72}, {"member": "Si(nPr)Cl₃ [trichloro(propyl)silane]", "note": "Mo(CO)₆ → Mo(CO)₅* + CO. Somewhere on its path other bonds changed too, or an inhibitor was pushed up.", "r²SCAN+rVV10": 2.8, "rev-vdW-DF2": 2.92, "optB88-vdW": 2.48, "HSE06-D3(BJ)": 2.9, "ωB97M-V": 2.65}, {"member": "SiMe₂(NMe₂)₂ [bis(dimethylamino)dimethylsilane]", "note": "Mo(CO)₆ → Mo(CO)₅* + CO.", "r²SCAN+rVV10": 0.99, "rev-vdW-DF2": 1.19, "optB88-vdW": 0.82, "HSE06-D3(BJ)": 0.98, "ωB97M-V": 0.9}, {"member": "SiMe₃(NMe₂) [(dimethylamino)trimethylsilane]", "note": "Mo(CO)₆ → Mo(CO)₅* + CO. Its top is a constrained structure, and no saddle.", "r²SCAN+rVV10": 1.44, "rev-vdW-DF2": 1.79, "optB88-vdW": 1.31, "HSE06-D3(BJ)": 1.53, "ωB97M-V": 1.19}, {"member": "SiPh(OMe)₃ [trimethoxy(phenyl)silane]", "note": "[C₈H₁₁O₂Si]* + Mo(CO)₆ → [C₈H₁₁O₂Si]Mo(CO)₅* + CO, where the inhibitor's group is in square brackets.", "r²SCAN+rVV10": 0.7, "rev-vdW-DF2": 0.89, "optB88-vdW": 0.54, "HSE06-D3(BJ)": 0.78, "ωB97M-V": 0.55}, {"member": "benzotriazole", "note": "[C₆H₄N₃]* + Mo(CO)₆ → [C₆H₄N₃]Mo(CO)₅* + CO, where the inhibitor's group is in square brackets.", "r²SCAN+rVV10": 1.13, "rev-vdW-DF2": 1.33, "optB88-vdW": 0.94, "HSE06-D3(BJ)": 1.19, "ωB97M-V": 0.94}, {"member": "iPrOH [isopropanol]", "note": "[C₃H₇O]* + Mo(CO)₆ → [C₃H₇O]Mo(CO)₅* + CO, where the inhibitor's group is in square brackets.", "r²SCAN+rVV10": 1.15, "rev-vdW-DF2": 1.42, "optB88-vdW": 1.03, "HSE06-D3(BJ)": 1.27, "ωB97M-V": 0.97}, {"member": "nPrCOOH [butanoic acid]", "note": "[C₄H₇O₂]* + Mo(CO)₆ → [C₄H₇O₂]Mo(CO)₅* + CO, where the inhibitor's group is in square brackets.", "r²SCAN+rVV10": 1.08, "rev-vdW-DF2": 1.2, "optB88-vdW": 0.89, "HSE06-D3(BJ)": 1.14, "ωB97M-V": 1.0}, {"member": "pyridine", "note": "Mo(CO)₆ → Mo(CO)₅* + CO.", "r²SCAN+rVV10": 0.17, "rev-vdW-DF2": 0.31, "optB88-vdW": -0.03, "HSE06-D3(BJ)": 0.11, "ωB97M-V": 0.19}, {"member": "tBuCOOH [pivalic acid]", "note": "[C₅H₉O₂]* + Mo(CO)₆ → [C₅H₉O₂]Mo(CO)₅* + CO, where the inhibitor's group is in square brackets. Somewhere on its path other bonds changed too, or an inhibitor was pushed up.", "r²SCAN+rVV10": 1.41, "rev-vdW-DF2": 1.55, "optB88-vdW": 1.23, "HSE06-D3(BJ)": 1.41, "ωB97M-V": 1.19}, {"member": "triazole [1,2,4-triazole]", "note": "Mo(CO)₆ → Mo(CO)₅* + CO.", "r²SCAN+rVV10": 0.75, "rev-vdW-DF2": 0.9, "optB88-vdW": 0.51, "HSE06-D3(BJ)": 0.75, "ωB97M-V": 0.73}]}, {"quantity": "the whole precursor's adsorption energy on the layer with one molecule missing, in eV", "methods_and_checks": ["Plane-wave PAW DFT on slabs in the DFT code. Learned potentials proposed the structures, r²SCAN+rVV10 converged them, and any other method is a single point on those. Energies have no zero-point terms. Each member has the fastest of its searched reactions, by transition-state theory at 250 °C and 10 Pa, so the sort can change along the series. A product can fall back until its by-product leaves, or until a further step uses it up, which is assumed to take a second. An H atom that splits off an arriving molecule on a metal is assumed not to return. The layer is one packing in a small periodic cell, on an ideal slab, and a missing molecule repeats in every cell. A real layer has a range of gaps, and boundaries and dirt, and can spread aside to make room. A co-reactant can also change it, as by hydrolysing a silane's remaining ligands. So these numbers don't say whether a real film grows. No barrier in a layer has been checked against a measurement. Forty cases on layers were searched again, from another seed and with twice the effort. In r²SCAN+rVV10, 76 bound states moved by 0.06 eV on average (5% of the binding), and three were lower by 0.2 to 0.9 eV. 126 reactions' tops moved by 0.15 eV (13% of their mean distance from the gas's level): 12 were lower by 0.2 to 1.3 eV, and 14 higher by 0.2 to 1.0. So the fastest rate at 250 °C moved over a hundredfold on 17 of 75 faces. Both searches share their potentials and their rules for sites, and can miss the same path. These are calculated steps on ideal slabs, and no forecast of whether or where a film grows, even where the methods agree. A rule that we built on such steps called 22 of 50 published cases of selective deposition rightly (44%), where always saying “no selectivity” gets 25."], "members": [{"member": "AcOH [acetic acid]", "r²SCAN+rVV10": -0.74, "rev-vdW-DF2": -0.56, "optB88-vdW": -0.88, "HSE06-D3(BJ)": -0.74, "ωB97M-V": -0.79}, {"member": "BuNH₂ [butylamine]", "r²SCAN+rVV10": -0.67, "rev-vdW-DF2": -0.53, "optB88-vdW": -0.86, "HSE06-D3(BJ)": -0.7, "ωB97M-V": -0.74}, {"member": "BuPO₃H₂ [butylphosphonic acid]", "r²SCAN+rVV10": -0.62, "rev-vdW-DF2": -0.49, "optB88-vdW": -0.83, "HSE06-D3(BJ)": -0.62, "ωB97M-V": -0.71}, {"member": "CF₃COOH [trifluoroacetic acid]", "r²SCAN+rVV10": -1.06, "rev-vdW-DF2": -0.78, "optB88-vdW": -1.17, "HSE06-D3(BJ)": -0.95, "ωB97M-V": -1.12}, {"member": "EtI [iodoethane]", "r²SCAN+rVV10": -0.59, "rev-vdW-DF2": -0.46, "optB88-vdW": -0.75, "HSE06-D3(BJ)": -0.61, "ωB97M-V": -0.65}, {"member": "EtOH [ethanol]", "r²SCAN+rVV10": -0.76, "rev-vdW-DF2": -0.66, "optB88-vdW": -0.95, "HSE06-D3(BJ)": -0.81, "ωB97M-V": -0.81}, {"member": "EtSH [ethanethiol]", "r²SCAN+rVV10": -0.69, "rev-vdW-DF2": -0.57, "optB88-vdW": -0.83, "HSE06-D3(BJ)": -0.75, "ωB97M-V": -0.75}, {"member": "HCOOH [formic acid]", "r²SCAN+rVV10": -0.68, "rev-vdW-DF2": -0.48, "optB88-vdW": -0.81, "HSE06-D3(BJ)": -0.74, "ωB97M-V": -0.75}, {"member": "Hacac [acetylacetone (enol)]", "r²SCAN+rVV10": -0.5, "rev-vdW-DF2": -0.38, "optB88-vdW": -0.65, "HSE06-D3(BJ)": -0.53, "ωB97M-V": -0.54}, {"member": "HexSH [hexanethiol]", "r²SCAN+rVV10": -0.55, "rev-vdW-DF2": -0.46, "optB88-vdW": -0.73, "HSE06-D3(BJ)": -0.58, "ωB97M-V": -0.59}, {"member": "Hhfac [hexafluoroacetylacetone (enol)]", "r²SCAN+rVV10": -0.61, "rev-vdW-DF2": -0.35, "optB88-vdW": -0.71, "HSE06-D3(BJ)": -0.39, "ωB97M-V": -0.59}, {"member": "Hthd [2,2,6,6-tetramethyl-3,5-heptanedione (enol)]", "r²SCAN+rVV10": -0.75, "rev-vdW-DF2": -0.56, "optB88-vdW": -0.89, "HSE06-D3(BJ)": -0.78, "ωB97M-V": -0.8}, {"member": "MeSH [methanethiol]", "r²SCAN+rVV10": -0.71, "rev-vdW-DF2": -0.55, "optB88-vdW": -0.84, "HSE06-D3(BJ)": -0.84, "ωB97M-V": -0.79}, {"member": "MeSO₃H [methanesulfonic acid]", "r²SCAN+rVV10": -0.75, "rev-vdW-DF2": -0.52, "optB88-vdW": -0.84, "HSE06-D3(BJ)": -0.76, "ωB97M-V": -0.83}, {"member": "OctSH [1-octanethiol]", "r²SCAN+rVV10": -0.48, "rev-vdW-DF2": -0.39, "optB88-vdW": -0.61, "HSE06-D3(BJ)": -0.51, "ωB97M-V": -0.48}, {"member": "PhSH [benzenethiol]", "note": "The full layer's own pose binds less well without the missing molecule.", "r²SCAN+rVV10": -0.71, "rev-vdW-DF2": -0.56, "optB88-vdW": -0.82, "HSE06-D3(BJ)": -0.73, "ωB97M-V": -0.72}, {"member": "Si(nBu)(OH)₃ [butyltrihydroxysilane]", "r²SCAN+rVV10": -0.82, "rev-vdW-DF2": -0.72, "optB88-vdW": -1.1, "HSE06-D3(BJ)": -0.92, "ωB97M-V": -0.88}, {"member": "Si(nPr)Cl₃ [trichloro(propyl)silane]", "r²SCAN+rVV10": -0.82, "rev-vdW-DF2": -0.67, "optB88-vdW": -1.04, "HSE06-D3(BJ)": -0.92, "ωB97M-V": -0.9}, {"member": "SiMe₂(NMe₂)₂ [bis(dimethylamino)dimethylsilane]", "r²SCAN+rVV10": -0.79, "rev-vdW-DF2": -0.63, "optB88-vdW": -0.93, "HSE06-D3(BJ)": -0.86, "ωB97M-V": -0.84}, {"member": "SiMe₃(NMe₂) [(dimethylamino)trimethylsilane]", "r²SCAN+rVV10": -0.69, "rev-vdW-DF2": -0.5, "optB88-vdW": -0.86, "HSE06-D3(BJ)": -0.75, "ωB97M-V": -0.75}, {"member": "SiPh(OMe)₃ [trimethoxy(phenyl)silane]", "r²SCAN+rVV10": -0.79, "rev-vdW-DF2": -0.65, "optB88-vdW": -1.0, "HSE06-D3(BJ)": -0.86, "ωB97M-V": -0.86}, {"member": "benzotriazole", "r²SCAN+rVV10": -0.83, "rev-vdW-DF2": -0.64, "optB88-vdW": -1.01, "HSE06-D3(BJ)": -0.83, "ωB97M-V": -0.88}, {"member": "iPrOH [isopropanol]", "r²SCAN+rVV10": -0.7, "rev-vdW-DF2": -0.49, "optB88-vdW": -0.84, "HSE06-D3(BJ)": -0.69, "ωB97M-V": -0.77}, {"member": "nPrCOOH [butanoic acid]", "r²SCAN+rVV10": -0.89, "rev-vdW-DF2": -0.65, "optB88-vdW": -1.1, "HSE06-D3(BJ)": -0.88, "ωB97M-V": -0.98}, {"member": "tBuCOOH [pivalic acid]", "r²SCAN+rVV10": -0.52, "rev-vdW-DF2": -0.44, "optB88-vdW": -0.7, "HSE06-D3(BJ)": -0.59, "ωB97M-V": -0.56}, {"member": "triazole [1,2,4-triazole]", "r²SCAN+rVV10": -0.65, "rev-vdW-DF2": -0.47, "optB88-vdW": -0.76, "HSE06-D3(BJ)": -0.67, "ωB97M-V": -0.68}]}, {"quantity": "the energy of the fastest reaction's top on the layer with one molecule missing, from the reactants, in eV", "methods_and_checks": ["Plane-wave PAW DFT on slabs in the DFT code. Learned potentials proposed the structures, r²SCAN+rVV10 converged them, and any other method is a single point on those. Energies have no zero-point terms. Each member has the fastest of its searched reactions, by transition-state theory at 250 °C and 10 Pa, so the sort can change along the series. A product can fall back until its by-product leaves, or until a further step uses it up, which is assumed to take a second. An H atom that splits off an arriving molecule on a metal is assumed not to return. The layer is one packing in a small periodic cell, on an ideal slab, and a missing molecule repeats in every cell. A real layer has a range of gaps, and boundaries and dirt, and can spread aside to make room. A co-reactant can also change it, as by hydrolysing a silane's remaining ligands. So these numbers don't say whether a real film grows. No barrier in a layer has been checked against a measurement. Forty cases on layers were searched again, from another seed and with twice the effort. In r²SCAN+rVV10, 76 bound states moved by 0.06 eV on average (5% of the binding), and three were lower by 0.2 to 0.9 eV. 126 reactions' tops moved by 0.15 eV (13% of their mean distance from the gas's level): 12 were lower by 0.2 to 1.3 eV, and 14 higher by 0.2 to 1.0. So the fastest rate at 250 °C moved over a hundredfold on 17 of 75 faces. Both searches share their potentials and their rules for sites, and can miss the same path. These are calculated steps on ideal slabs, and no forecast of whether or where a film grows, even where the methods agree. A rule that we built on such steps called 22 of 50 published cases of selective deposition rightly (44%), where always saying “no selectivity” gets 25."], "members": [{"member": "AcOH [acetic acid]", "note": "[C₂H₃O₂]* + Mo(CO)₆ → [C₂H₃O₂]Mo(CO)₅* + CO, where the inhibitor's group is in square brackets.", "r²SCAN+rVV10": 0.51, "rev-vdW-DF2": 0.7, "optB88-vdW": 0.33, "HSE06-D3(BJ)": 0.58, "ωB97M-V": 0.53}, {"member": "BuNH₂ [butylamine]", "note": "Mo(CO)₆ → Mo(CO)₅* + CO.", "r²SCAN+rVV10": 0.43, "rev-vdW-DF2": 0.61, "optB88-vdW": 0.26, "HSE06-D3(BJ)": 0.42, "ωB97M-V": 0.36}, {"member": "BuPO₃H₂ [butylphosphonic acid]", "note": "[C₄H₁₀O₃P]* + Mo(CO)₆ → [C₄H₁₀O₃P]Mo(CO)₅* + CO, where the inhibitor's group is in square brackets. It rises to its products. Somewhere on its path other bonds changed too, or an inhibitor was pushed up."}, {"member": "CF₃COOH [trifluoroacetic acid]", "note": "[C₂F₃O₂]* + Mo(CO)₆ → [C₂F₃O₂]Mo(CO)₅* + CO, where the inhibitor's group is in square brackets. Somewhere on its path other bonds changed too, or an inhibitor was pushed up.", "r²SCAN+rVV10": 0.51, "rev-vdW-DF2": 0.75, "optB88-vdW": 0.32, "HSE06-D3(BJ)": 0.56, "ωB97M-V": 0.32}, {"member": "EtI [iodoethane]", "note": "Mo(CO)₆ → Mo(CO)₅* + CO.", "r²SCAN+rVV10": 0.75, "rev-vdW-DF2": 0.94, "optB88-vdW": 0.58, "HSE06-D3(BJ)": 0.75, "ωB97M-V": 0.66}, {"member": "EtOH [ethanol]", "note": "[C₂H₅O]* + Mo(CO)₆ → [C₂H₅O]Mo(CO)₅* + CO, where the inhibitor's group is in square brackets.", "r²SCAN+rVV10": 1.03, "rev-vdW-DF2": 1.24, "optB88-vdW": 0.83, "HSE06-D3(BJ)": 1.09, "ωB97M-V": 0.87}, {"member": "EtSH [ethanethiol]", "note": "[C₂H₅S]* + Mo(CO)₆ → [C₂H₅S]Mo(CO)₅* + CO, where the inhibitor's group is in square brackets.", "r²SCAN+rVV10": 0.59, "rev-vdW-DF2": 0.76, "optB88-vdW": 0.47, "HSE06-D3(BJ)": 0.57, "ωB97M-V": 0.53}, {"member": "HCOOH [formic acid]", "note": "[CHO₂]* + Mo(CO)₆ → [CHO₂]Mo(CO)₅* + CO, where the inhibitor's group is in square brackets. Somewhere on its path other bonds changed too, or an inhibitor was pushed up.", "r²SCAN+rVV10": 0.65, "rev-vdW-DF2": 0.85, "optB88-vdW": 0.54, "HSE06-D3(BJ)": 0.68, "ωB97M-V": 0.65}, {"member": "Hacac [acetylacetone (enol)]", "note": "[C₅H₇O₂]* + Mo(CO)₆ → [C₅H₇O₂]Mo(CO)₅* + CO, where the inhibitor's group is in square brackets. Somewhere on its path other bonds changed too, or an inhibitor was pushed up.", "r²SCAN+rVV10": 0.79, "rev-vdW-DF2": 0.87, "optB88-vdW": 0.62, "HSE06-D3(BJ)": 0.76, "ωB97M-V": 0.76}, {"member": "HexSH [hexanethiol]", "note": "[C₆H₁₃S]* + Mo(CO)₆ → [C₆H₁₃S]Mo(CO)₅* + CO, where the inhibitor's group is in square brackets. Somewhere on its path other bonds changed too, or an inhibitor was pushed up.", "r²SCAN+rVV10": 1.82, "rev-vdW-DF2": 2.06, "optB88-vdW": 1.62, "HSE06-D3(BJ)": 1.88, "ωB97M-V": 1.64}, {"member": "Hhfac [hexafluoroacetylacetone (enol)]", "note": "[C₅HF₆O₂]* + Mo(CO)₆ → [C₅HF₆O₂]Mo(CO)₅* + CO, where the inhibitor's group is in square brackets.", "r²SCAN+rVV10": 1.11, "rev-vdW-DF2": 1.53, "optB88-vdW": 1.09, "HSE06-D3(BJ)": 1.42, "ωB97M-V": 0.99}, {"member": "Hthd [2,2,6,6-tetramethyl-3,5-heptanedione (enol)]", "note": "Mo(CO)₆ → Mo(CO)₅* + CO.", "r²SCAN+rVV10": 0.4, "rev-vdW-DF2": 0.59, "optB88-vdW": 0.19, "HSE06-D3(BJ)": 0.45, "ωB97M-V": 0.43}, {"member": "MeSH [methanethiol]", "note": "[CH₃S]* + Mo(CO)₆ → [CH₃S]Mo(CO)₅* + CO, where the inhibitor's group is in square brackets. Somewhere on its path other bonds changed too, or an inhibitor was pushed up.", "r²SCAN+rVV10": 0.35, "rev-vdW-DF2": 0.54, "optB88-vdW": 0.22, "HSE06-D3(BJ)": 0.24, "ωB97M-V": 0.3}, {"member": "MeSO₃H [methanesulfonic acid]", "note": "[CH₃O₃S]* + Mo(CO)₆ → [CH₃O₃S]Mo(CO)₅* + CO, where the inhibitor's group is in square brackets.", "r²SCAN+rVV10": 0.75, "rev-vdW-DF2": 0.9, "optB88-vdW": 0.59, "HSE06-D3(BJ)": 0.69, "ωB97M-V": 0.65}, {"member": "OctSH [1-octanethiol]", "note": "[C₈H₁₇S]* + Mo(CO)₆ → [C₈H₁₇S]Mo(CO)₅* + CO, where the inhibitor's group is in square brackets.", "r²SCAN+rVV10": 1.99, "rev-vdW-DF2": 2.23, "optB88-vdW": 1.89, "HSE06-D3(BJ)": 2.19, "ωB97M-V": 2.18}, {"member": "PhSH [benzenethiol]", "note": "[C₆H₅S]* + Mo(CO)₆ → [C₆H₅S]Mo(CO)₅* + CO, where the inhibitor's group is in square brackets.", "r²SCAN+rVV10": 0.3, "rev-vdW-DF2": 0.48, "optB88-vdW": 0.16, "HSE06-D3(BJ)": 0.29, "ωB97M-V": 0.26}, {"member": "Si(nBu)(OH)₃ [butyltrihydroxysilane]", "note": "[C₄H₁₁O₂Si]* + Mo(CO)₆ → [C₄H₁₁O₂Si]Mo(CO)₅* + CO, where the inhibitor's group is in square brackets.", "r²SCAN+rVV10": 0.72, "rev-vdW-DF2": 0.82, "optB88-vdW": 0.42, "HSE06-D3(BJ)": 0.72, "ωB97M-V": 0.65}, {"member": "Si(nPr)Cl₃ [trichloro(propyl)silane]", "note": "Mo(CO)₆ → Mo(CO)₅* + CO.", "r²SCAN+rVV10": 0.67, "rev-vdW-DF2": 0.85, "optB88-vdW": 0.5, "HSE06-D3(BJ)": 0.62, "ωB97M-V": 0.59}, {"member": "SiMe₂(NMe₂)₂ [bis(dimethylamino)dimethylsilane]", "note": "Mo(CO)₆ → Mo(CO)₅* + CO. Somewhere on its path other bonds changed too, or an inhibitor was pushed up.", "r²SCAN+rVV10": 0.28, "rev-vdW-DF2": 0.48, "optB88-vdW": 0.16, "HSE06-D3(BJ)": 0.29, "ωB97M-V": 0.31}, {"member": "SiMe₃(NMe₂) [(dimethylamino)trimethylsilane]", "note": "Mo(CO)₆ → Mo(CO)₅* + CO.", "r²SCAN+rVV10": 0.6, "rev-vdW-DF2": 0.8, "optB88-vdW": 0.39, "HSE06-D3(BJ)": 0.54, "ωB97M-V": 0.55}, {"member": "SiPh(OMe)₃ [trimethoxy(phenyl)silane]", "note": "Mo(CO)₆ → Mo(CO)₅* + CO.", "r²SCAN+rVV10": 0.36, "rev-vdW-DF2": 0.56, "optB88-vdW": 0.18, "HSE06-D3(BJ)": 0.4, "ωB97M-V": 0.34}, {"member": "benzotriazole", "note": "[C₆H₄N₃]* + Mo(CO)₆ → [C₆H₄N₃]Mo(CO)₅* + CO, where the inhibitor's group is in square brackets.", "r²SCAN+rVV10": 0.69, "rev-vdW-DF2": 0.88, "optB88-vdW": 0.52, "HSE06-D3(BJ)": 0.75, "ωB97M-V": 0.59}, {"member": "iPrOH [isopropanol]", "note": "[C₃H₇O]* + Mo(CO)₆ → [C₃H₇O]Mo(CO)₅* + CO, where the inhibitor's group is in square brackets.", "r²SCAN+rVV10": 0.7, "rev-vdW-DF2": 0.9, "optB88-vdW": 0.53, "HSE06-D3(BJ)": 0.71, "ωB97M-V": 0.54}, {"member": "nPrCOOH [butanoic acid]", "note": "[C₄H₇O₂]* + Mo(CO)₆ → [C₄H₇O₂]Mo(CO)₅* + CO, where the inhibitor's group is in square brackets.", "r²SCAN+rVV10": 0.75, "rev-vdW-DF2": 0.99, "optB88-vdW": 0.51, "HSE06-D3(BJ)": 0.87, "ωB97M-V": 0.62}, {"member": "tBuCOOH [pivalic acid]", "note": "[C₅H₉O₂]* + Mo(CO)₆ → [C₅H₉O₂]Mo(CO)₅* + CO, where the inhibitor's group is in square brackets.", "r²SCAN+rVV10": 1.1, "rev-vdW-DF2": 1.4, "optB88-vdW": 0.99, "HSE06-D3(BJ)": 1.16, "ωB97M-V": 0.92}, {"member": "triazole [1,2,4-triazole]", "note": "Mo(CO)₆ → Mo(CO)₅* + CO.", "r²SCAN+rVV10": 0.61, "rev-vdW-DF2": 0.77, "optB88-vdW": 0.44, "HSE06-D3(BJ)": 0.65, "ωB97M-V": 0.65}]}]}